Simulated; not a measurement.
{"formula": "Sc3IrIn3Si2", "space_group": "P-62m", "property": "orbital make-up of the electronic states", "method": {"name": "r²SCAN, with Löwdin's projections of the states", "program": "our DFT code", "known_error": "In our tests on 61 crystals, our DFT code and VASP agreed within 0.05 eV on a centre and 1 point on a share nine times in ten, but another choice of orbitals often changes a share by 10 to 60% of itself, and typically moves a centre by 0.1 eV, or by 0.3 for an early metal's d and 0.7 for a metal's p."}, "notes": ["Our DFT code projects the states on free atoms' orbitals, made orthogonal by Löwdin's method, and our own script averages over energy, so counts and shares are approximate.", "A shell's centre is the mean energy of the middle 80% of its filled states, over all its element's atoms, and its marks are the means around their 10% and 90% points. Its count includes its share of the bonds, so a formally empty shell has one too.", "Energies are from the Fermi level, and states are counted down to −12 eV, or −17 for Sc 3d, In 5s, In 5p and Si 3p. A shell may have gaps between its marks, so its centre is a mean and needn't be a level. Weight in a distant band can pull a mark far out, and the centre too.", "Densities of states are of both spins, and are converged to about 5%, except beside narrow peaks and in dips. Those at the Fermi level are averaged over about 0.1 eV, so beside a steep edge they take in its tail.", "The rest of the states lies in shells that aren't named, such as most elements' outer s, or in no orbital, as between the atoms. Most metals' empty p shells aren't projected on, so their neighbours' counts and shares take in part of that weight.", "The d shell of Sc is wide enough to take in part of the neighbours' states, so its weight in the filled states and at the Fermi level can be too high.", "These states are calculated without spin–orbit coupling, which would split In 5p and Ir 5d."], "structure": {"cell": {"a": 7.002, "c": 4.139}, "sites": [["Sc", "3f", 0.4031, 0, 0], ["Ir", "1a", 0, 0, 0], ["In", "3g", 0.7458, 0, 0.5], ["Si", "2d", "1/3", "2/3", 0.5]], "relaxed_in": "r²SCAN", "starting_structure": "a guess, made by putting other elements into a known structure and scaling its cell"}, "values": {"filled_shells": {"Sc 3d": {"electrons_per_atom": 1.9, "centre_eV": -2.26, "lower_mark_eV": -6.1, "upper_mark_eV": -0.4}, "Ir 5d": {"electrons_per_atom": 8.1, "centre_eV": -2.99, "lower_mark_eV": -4.5, "upper_mark_eV": -1.8}, "In 5s": {"electrons_per_atom": 1.0, "centre_eV": -7.01, "lower_mark_eV": -10.1, "upper_mark_eV": -2.7}, "In 5p": {"electrons_per_atom": 2.3, "centre_eV": -4.1, "lower_mark_eV": -8.8, "upper_mark_eV": -1.2}, "Si 3p": {"electrons_per_atom": 3.2, "centre_eV": -3.37, "lower_mark_eV": -6.8, "upper_mark_eV": -1.5}}, "states_at_the_fermi_level_per_eV_per_atom": 0.27, "mean_states_per_eV_per_atom_in_ranges_from_the_fermi_level": {"−1.5 to 0 eV": 0.36, "−0.3 to 0 eV": 0.24, "0 to 0.3 eV": 0.33, "0 to 1.5 eV": 0.66}, "shares_at_the_fermi_level_percent": {"Sc 3d": 66, "In 5p": 14, "Ir 5d": 6, "Si 3p": 5, "In 5s": 2, "the rest": 7}, "states_at_the_fermi_level_per_eV_per_atom_of_its_element": {"Sc 3d": 0.53, "Ir 5d": 0.15, "In 5s": 0.013, "In 5p": 0.11, "Si 3p": 0.063}}, "ground_state": {"method": "r²SCAN", "program": "our DFT code", "energy_above_hull_meV_per_atom": 150, "magnetic_order": "none"}, "notes_on_the_results": {"notes": ["Within 1.5 eV of the Fermi level the density of states, per eV and atom and averaged over about 0.1 eV, is highest (0.99) at +0.85 eV. Within 1.5 eV of the Fermi level it is lowest (0.23) at −0.65 eV."]}, "run_times": {"this_property": ["Our DFT code, r²SCAN single point with density of states (9 atoms, 324 k-points, 1,936-point k-mesh for the density of states): 19 s on 16 vCPUs (AMD EPYC)."]}}